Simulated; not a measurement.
{"film": "amorphous Ga–Zn oxide (Ga:Zn = 2:1)", "defect": "one added F", "series": "Added F atoms in amorphous Ga–Zn oxide (Ga:Zn = 2:1), from site to site", "method": "Plane-wave PAW DFT in our DFT code, at the one k-point (¼, ¼, ¼) and at the film's own fixed lattice. r²SCAN found the structures, with the middle of a smooth cutoff at 330 eV in the searches and then at 540 eV. HSE06, DD-PBE0 and HISS are single points at those structures, at 510 eV. DD-PBE0 has 1/ε∞ = 0.313 of exact exchange, by the film's calculated ε∞, and HISS is a double range-separated hybrid. An even number of electrons was relaxed without spin, and then tested for a lower magnetic state in r²SCAN, but not in the hybrids. \"HSE06, relaxed\" is no single point, but has each structure converged again in HSE06. At each charge DFT relaxed starting structures about the site. Where a first round of those gave a form of the wanted sort, with an even number of electrons, a learned potential proposed more. The lowest form of that sort was taken, which needn't be the lowest in the cell. Where hops were searched, it then settled, step by step, into any lower minimum that it reaches with its charge kept, either over less than 0.2 eV or, if that minimum is no hop away, by a way no higher than its lowest hop. The film wasn't annealed about it. Only the ion F⁻ was searched, between the film's atoms or in the place of an O that it pushes out. The first starts lay within about 3.5 Å of the chosen O, and were followed wherever they relaxed to. A hop moves the defect by over 1.5 Å, or changes which anions are bonded to each other. It keeps its charge all the way, and in r²SCAN has a barrier back of at least 0.15 eV. Ways on which the charge leaves for a band weren't aimed at, and don't count. A move of under 2.5 Å counts only if the ion both loses a metal and gains one. Changing places with an O was hardly searched. A hop may only cross the void that it's in, and leaving that can take several times as much, so the lowest doesn't show how mobile it is. A hop's barrier is r²SCAN's highest saddle over the start, with no zero-point energy or correction for images. Where it has several, those within 0.1 eV of that one were tested too, and some lower ones, as where its prefactor is large. Its rate adds the waiting time over any of them that lengthens the wait by a quarter or more in some method. An untested one may still be the slowest. A rate is along that one way, and counts no time in any minimum but the start. A hop's end may fall further. A single hop may be undone, so these aren't the activation energies of diffusion. Climbing-image nudged elastic bands (NEBs) ran towards the likeliest neighbouring minima. A saddle was sought at each hump, and any that converged was relaxed down both sides, until saddles, or NEBs with no hump, joined the two ends, or a few rounds had run. The lowest hops found are given, with each sort of end in turn. Rates are from harmonic transition-state theory with quantum modes and no thermal expansion, times Skodje and Truhlar's tunnelling factor for a parabolic barrier. A prefactor is one saddle's rate divided by exp(−barrier/kT), so it includes the zero-point energy, which the barrier leaves out. Every method's rate has r²SCAN's prefactor, in which any other mode within 15 cm⁻¹ of zero counts as 15. The modes are the whole cell's, at the lower cutoff. Structures and charges are r²SCAN's. A way that was still unjoined after a few rounds of NEBs was dropped, unless those put it under every joined hop, in which case more were run. In, Ga and Zn count as bonded to O, F or N within 2.65, 2.35 and 2.5 Å, and to Cl within 0.35 more. Two anions are bonded within 2.1 Å, or 2.3 with Cl. A metal's count of O leaves out an added O₂. Its bond to O is broken or made if it passes that length by 0.15 Å on both sides.", "film's_making": "The film is modelled by 8 cubic, periodic and stoichiometric cells of 168 atoms, with no surface and no hydrogen of their own. A learned potential cooled each from a melt, at 10 K/ps from 1,900 to 700 K, at no pressure. r²SCAN relaxed the cells to zero pressure, though a cube keeps a shear stress of about 1 GPa, and aged them: it put a vacancy (neutral, and +2) or a proton at each O, or a hydride beside each metal atom, relaxed, undid that and relaxed again, and kept any form that was over 0.04 eV lower with no O–O or metal–metal bond. A wider search can still find lower ones. A sputtered or ALD film isn't made so, and its structure may differ.", "known_errors": "At 14 sites of seven such defects in two compositions, r²SCAN's search was repeated with about twice the starts and paths. Two, of F and Cl in an O's place, found lower starts and hadn't ended. Of the others' 14 lowest barriers, eight stayed within 0.05 eV, and six fell, by 3 to 23%, so a lower hop is often missed. Converged again in cells four times as large, in r²SCAN at the lower cutoff, 13 barriers moved by 0.06 eV (root mean square; 4% of their mean), and one of them by about 20%. Another, which moves 26 atoms, didn't converge there. At the same structures, 94 r²SCAN barriers, none of them O₂'s, differed in VASP by 0.05 eV (root mean square; 4% of their mean), and the oxide ion's by 9%. Against the RPA at the same structures, 131 barriers of F, Cl, N₂ and the oxide ion differed by 8% in r²SCAN, 4% in HSE06, 5% in DD-PBE0 and 14% in HISS (root mean squares, over their mean of 1.3 eV). These defects' prefactors weren't tested, and nor was the harmonic approximation.", "lab_check": "We know of no measured barrier or rate that is surely this defect's, so these values are unchecked.", "cell": {"atoms": "Ga48 Zn24 O96", "side_Å": 12.69, "film's_density_g/cm³": 5.08}, "site": "cell 3, site 167, an O that was chosen at random, apart from its cell's others", "charges": [{"charge": "−1", "start": {"it_is": "a fluoride ion", "its_anions": [{"atom": "F", "its_metals_(and_how_many_O_each_has)": "Ga at 1.84 Å (3 O), Ga at 2.22 Å (4 O)", "Bader_charge_e": -0.8}]}, "search": "21 relaxations at neighbouring places, 24 NEBs and 24 saddles, some of which may be the same", "hops": [{"hop": "F moves to another place", "its_move_Å": 3.11, "its_metals": {"kept": "none", "lost": "Ga2", "gained": "GaZn"}, "saddles_on_the_way": 1, "film's_change": {"furthest_move": "F by 3.11 Å", "move_over_0.5_Å": "1 F, 5 O, 1 Zn and 1 Ga", "bonds_broken": "2 Ga–O and 2 Zn–O", "bonds_made": "2 Ga–O and 3 Zn–O"}, "saddle": {"its_unstable_mode_moves_most": "F", "its_anions": [{"atom": "F", "its_metals_(and_how_many_O_each_has)": "Ga at 1.91 Å (4 O), Ga at 2.02 Å (4 O)", "Bader_charge_e": -0.78}], "atoms_within_3.5_Å_of_the_moving_F_xyz": "F 0.00 0.00 0.00; Ga -0.80 0.53 -1.65; Ga 0.84 -1.82 -0.23; O -0.10 -1.29 -1.97; O -0.13 1.00 2.24; Zn 1.51 1.66 1.11; O 1.33 -1.81 1.53; O -1.93 1.80 -0.83; O 1.07 2.67 -0.42; Ga -1.69 0.19 2.58; O 2.39 -1.60 -1.26; O 2.92 0.27 1.24; O -0.17 1.57 -2.99; Zn -0.69 3.36 -0.49", "imaginary_wavenumber_cm⁻¹": 55}, "end": {"it_is": "a fluoride ion", "its_anions": [{"atom": "F", "its_metals_(and_how_many_O_each_has)": "Ga at 1.91 Å (4 O), Zn at 2.08 Å (4 O)", "Bader_charge_e": -0.8}]}, "end_over_the_start_eV": {"r²SCAN": 0.19, "HSE06": 0.19, "DD-PBE0": 0.13, "HISS": 0.07, "HSE06, relaxed": 0.18}, "barrier_eV": {"r²SCAN": 0.52, "HSE06": 0.54, "DD-PBE0": 0.52, "HISS": 0.53, "HSE06, relaxed": 0.55}, "barrier's_range_across_methods": {"eV": 0.03, "percent_of_their_mean": 6}, "zero-point_change_eV": 0.06, "rates": {"100 °C": {"prefactor_THz": 0.0043, "log10_of_the_rate_per_second": {"r²SCAN": 2.6, "HSE06": 2.3, "DD-PBE0": 2.7, "HISS": 2.5, "HSE06, relaxed": 2.3}, "range_in_decades": 0.4}, "250 °C": {"prefactor_THz": 0.0048, "log10_of_the_rate_per_second": {"r²SCAN": 4.7, "HSE06": 4.5, "DD-PBE0": 4.7, "HISS": 4.6, "HSE06, relaxed": 4.4}, "range_in_decades": 0.3}, "400 °C": {"prefactor_THz": 0.005, "log10_of_the_rate_per_second": {"r²SCAN": 5.8, "HSE06": 5.7, "DD-PBE0": 5.8, "HISS": 5.7, "HSE06, relaxed": 5.6}, "range_in_decades": 0.2}}}, {"hop": "F moves to another place", "its_move_Å": 3.49, "its_metals": {"kept": "none", "lost": "Ga2", "gained": "Ga"}, "saddles_on_the_way": 2, "film's_change": {"furthest_move": "F by 3.49 Å", "move_over_0.5_Å": "1 F, 4 O, 1 Zn and 1 Ga", "bonds_broken": "2 Ga–O and 2 Zn–O", "bonds_made": "2 Ga–O and 2 Zn–O"}, "saddle": {"its_unstable_mode_moves_most": "F", "its_anions": [{"atom": "F", "its_metals_(and_how_many_O_each_has)": "Ga at 1.98 Å (4 O), Ga at 2.00 Å (4 O), Ga at 2.29 Å (4 O)", "Bader_charge_e": -0.81}], "atoms_within_3.5_Å_of_the_moving_F_xyz": "F 0.00 0.00 0.00; Ga 1.17 -0.14 1.59; Ga -1.45 -0.54 -1.27; Ga 1.84 -0.18 -1.36; O 0.16 -0.81 -2.24; O 0.93 1.71 1.42; O 0.90 -2.00 1.35; O -2.16 1.15 -0.87; O -1.95 -1.86 -0.05; O 2.68 -0.17 0.40; Ga 0.01 2.94 0.47; Ga -0.55 -2.88 0.67; O 2.45 1.52 -1.87"}, "end": {"it_is": "a fluoride ion", "its_anions": [{"atom": "F", "its_metals_(and_how_many_O_each_has)": "Ga at 1.80 Å (3 O)", "Bader_charge_e": -0.79}]}, "end_over_the_start_eV": {"r²SCAN": 0.4, "HSE06": 0.32, "DD-PBE0": 0.2, "HISS": 0.08, "HSE06, relaxed": 0.33}, "barrier_eV": {"r²SCAN": 0.97, "HSE06": 1.01, "DD-PBE0": 0.97, "HISS": 0.99, "HSE06, relaxed": 0.97}, "barrier's_range_across_methods": {"eV": 0.05, "percent_of_their_mean": 5}, "notes": ["It has no rates, as the start or the saddle has another imaginary mode, or the saddle none."]}], "barriers_of_the_other_hops_that_were_found,_in_r²SCAN_at_the_lower_cutoff_eV": [1.07, 1.45, 1.67, 2.27, 2.6], "notes": ["r²SCAN's search also met a minimum 0.33 eV under the start, with the defect 2.4 Å away and 10 of the atoms moved by over 0.5 Å."]}], "note_on_the_runs": "A run of rough relaxations has up to four, with the time of all and the steps of the longest.", "run_times": ["rough r²SCAN relaxations of a search, in our DFT code, 6 runs (169 atoms): 118 to 2,281 s each on 4 vCPUs (AMD EPYC, Intel Xeon).", "rough r²SCAN bands, with their saddles and descents, in our DFT code, 24 runs (169 atoms): 322 to 5,183 s each on 4 vCPUs (AMD EPYC, Intel Xeon).", "r²SCAN saddle search and single point, in our DFT code, 2 runs (169 atoms): 260 to 263 s each on 8 vCPUs (AMD EPYC, Intel Xeon).", "single points in HSE06, DD-PBE0, HISS, with the search for lower states, in our DFT code, 4 runs (169 atoms): 38 to 62 s each on one H100.", "HSE06 saddle search and single point, in our DFT code, 2 runs (169 atoms): 41 to 48 s each on one H100.", "r²SCAN relaxation and single point, in our DFT code, 2 runs (169 atoms): 201 to 337 s each on 8 vCPUs (AMD EPYC, Intel Xeon).", "HSE06 relaxation and single point, in our DFT code, 2 runs (169 atoms): 22 to 29 s each on one H100.", "the whole cell's rough r²SCAN force constants, by finite differences, in our DFT code, 3 runs (169 atoms): 200 to 206 s each on one H100."]}